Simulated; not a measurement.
{"formula": "Sr5P4", "space_group": "Cmce", "property": "effective masses", "method": {"name": "r²SCAN+rVV10 without spin–orbit coupling or phonons, as the bare bands' conductivity masses, averaged over each edge's carriers at 300 K", "program": "The DFT code and BoltzTraP2 26.3.1", "known_error": "In our tests against HSE06 with spin–orbit coupling, r²SCAN's mean masses were 8% off for the electrons of 12 semiconductors and 13% off for the holes of nine, which were mostly too light."}, "notes": ["A carrier's mass is the harmonic mean over directions.", "The distance to the next band is the least at one k-point, among the states within 0.1 eV of the edge.", "Coordinates of k are in the reciprocal axes of the conventional cell."], "caution": "The crystal's structure or ground state is in some doubt; see the notes after the results.", "values": {"electron_mass_mₑ": 1.2, "electron_masses_by_direction_mₑ": {"along c": 0.72, "along b": 0.9, "along a": 9.9}, "electron_density_of_states_mass_mₑ": 5.1, "effective_density_of_conduction_states_at_300_K_per_cm3": 2.9e+20, "conduction_bottom_at": "zone-boundary point k = (0, 0, 0.5)", "distance_to_the_next_conduction_band_eV": 0.0, "hole_mass_mₑ": 0.89, "hole_masses_by_direction_mₑ": {"along c": 0.48, "along b": 0.81, "along a": 16}, "hole_density_of_states_mass_mₑ": 1.5, "effective_density_of_valence_states_at_300_K_per_cm3": 4.4e+19, "valence_top_at": "Γ", "distance_to_the_next_valence_band_eV": 0.33}, "structure": {"cell": {"a": 15.729, "b": 7.918, "c": 7.963}, "sites": [["Sr", "4a", 0, 0, 0], ["Sr", "16g", 0.147, 0.1686, 0.3365], ["P", "8d", 0.1963, 0, 0], ["P", "8f", 0, 0.103, 0.6025]], "relaxed_in": "r²SCAN+rVV10", "starting_structure": "a guess, made by putting other elements into another crystal's structure, and relaxing or resizing it with learned potentials"}, "ground_state": {"method": "r²SCAN+rVV10", "program": "dft", "energy_above_hull_meV_per_atom": 0, "magnetic_order": "none"}, "notes_on_the_results": {"notes": ["Two bands meet at the conduction bottom.", "The remaining notes are on the crystal's structure and ground state.", "At its size, the gap in r²SCAN+rVV10 is typically 20 to 40% too narrow, by our tests, and can be under half the real one."]}, "run_times": {"this_property": ["r²SCAN+rVV10 single point with band energies, 6 runs (18 atoms, 3×3×3 k-mesh): from 11 s (bands at 36 k-points) to 31 s (bands at 257 k-points) on 16 vCPUs (AMD EPYC), summing to 2.3 min.", "r²SCAN+rVV10 single point with band energies (18 atoms, 3×3×3 k-mesh, bands at 1 k-point): 10 s on 4 vCPUs (AMD EPYC).", "BoltzTraP2, band interpolation and Boltzmann transport (18 atoms, 6 bands, 718 irreducible k-points): 13 s on 4 vCPUs (AMD EPYC).", "Together these used 39 vCPU-minutes."]}}